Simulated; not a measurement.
{"formula": "Sc3ZrPt12", "space_group": "P4/mmm", "property": "plasma frequency and Fermi velocity", "method": {"name": "r²SCAN", "program": "The DFT code and BoltzTraP2 26.3.1", "known_error": "In our tests on 28 metals, its plasma frequencies missed the measured ones by 13% in the median and were mostly too high, most of all in the magnets Fe and FeSn, at 1.7 and 2.6 times the measured."}, "notes": ["BoltzTraP2 interpolated the bands from 3570 irreducible k-points. The sums over the Fermi surface are at 300 K, without spin–orbit coupling. The plasma frequency is Drude's, unscreened. All electrons are taken to have one mean free path λ, which isn't calculated. Correlations that make electrons heavier are left out."], "values": {"plasma_frequency_eV": 3.85, "rms_fermi_velocity_1e5_m_per_s": 3.9, "resistivity_times_mean_free_path_1e-16_ohm_m2": 15.2, "lowest_plasma_frequency_eV": 3.28, "highest_plasma_frequency_eV": 4.1, "resistivity_times_mean_free_path_along_best_axis_1e-16_ohm_m2": 13.4, "resistivity_times_mean_free_path_along_worst_axis_1e-16_ohm_m2": 20.7}, "structure": {"cell": {"a": 3.99, "c": 15.947}, "sites": [["Sc", "1a", 0, 0, 0], ["Sc", "2g", 0, 0, 0.2473], ["Zr", "1b", 0, 0, 0.5], ["Pt", "1c", 0.5, 0.5, 0], ["Pt", "1d", 0.5, 0.5, 0.5], ["Pt", "2h", 0.5, 0.5, 0.2493], ["Pt", "4i", 0, 0.5, 0.1243], ["Pt", "4i", 0, 0.5, 0.3742]], "relaxed_in": "r²SCAN", "starting_structure": "a guess, made by putting other elements into a known structure and scaling its cell"}, "ground_state": {"method": "r²SCAN", "program": "dft", "energy_above_hull_meV_per_atom": 0, "magnetic_order": "none"}, "notes_on_the_results": {"notes": ["The plasma frequency is 4.10 eV in the ab plane and 3.28 along c, with a root mean square of 3.85. On their own k-mesh, these sums have 0.59 states per eV and atom at the Fermi level.", "The resistivity times λ is 13.4 × 10⁻¹⁶ Ω m² in the ab plane and 20.7 along c, with a harmonic mean of 15.2."]}, "run_times": {"this_property": ["r²SCAN single point with band energies, 17 runs (16 atoms, 196 k-points): from 14 s (bands at 40 k-points) to 1.7 min (bands at 654 k-points) on 16 vCPUs (Intel Xeon), summing to 16 min.", "BoltzTraP2, band interpolation and Boltzmann transport, 5 runs (16 atoms, 14 bands): from 5 s (98 irreducible k-points) to 21 s (1,309 irreducible k-points) on 4 vCPUs (AMD EPYC), summing to 51 s.", "BoltzTraP2, band interpolation and Boltzmann transport (16 atoms, 14 bands, 3,570 irreducible k-points): 65 s on 32 vCPUs (Intel Xeon).", "Together these used 4.8 vCPU-hours."]}}